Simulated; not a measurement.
{"material": "R-3m RbLuS₂(10-14) on F-43m BeS(110)", "family": "junctions of semiconductors and insulators", "design": {"substrate": "BeS", "film": "RbLuS2", "fit": 1}, "method": "One abrupt interface between two stoichiometric slabs in vacuum, at 0 K, with the film strained to the substrate. Indices are on the axes of each space group's standard setting. Each crystal was relaxed beforehand in r²SCAN+rVV10 in VASP. The learned potential PET-MAD ranked its faces and endings, and with D3 chose the arrangement, and but for magnetic metals and some other magnets set the film's thinning and inner displacements and each slab's far face, which DFT holds as they are. r²SCAN+rVV10 in our DFT code (PAW, 480 eV, dipole correction) relaxed up to 6 Å on each side of the interface, and the same atoms of each slab alone, for up to three pairs of endings. The values are those of the pair with the highest work of separation less the cost of its two cuts, which is the potential's less what the bare slabs gain in DFT. Band edges are those of the unstrained bulk crystals in HSE06, plus any spin–orbit shift from r²SCAN in VASP, lined up by the atoms' potentials in each slab's middle, and followed to the interface along any field there.", "check_against_measurements": {"summary": "The valence offsets were compared with published measurements on 103 pairs, whatever face was measured, and the conduction offsets on 40, many of them derived from measured gaps. They were 0.91 and 0.93 eV off (root mean square). Half of the valence offsets were within 0.38 eV, but 19 missed by over 1 eV, and the worst by 3.9 eV. Sorted afterwards, those with a face that is said to be made neutral by a partly filled plane, or with a warning of a field, did no better than predicting no change, and those with a gap of over 6 eV were about 1.2 eV off. The work and the dipole are unchecked. About a fifth of the library was added after this comparison: most of its magnets, ordered alloys and semimetals, every crystal of over 24 atoms, and those with Pr, Nd or a noble gas.", "properties": {"valence offset": {"bar": "missed, with a mean error in a change of 0.92 eV, against a bar of 0.35 and 1.76 for predicting no change", "least_change_taken_as_resolved": "0.95 eV"}, "conduction offset": {"bar": "missed, with a mean error in a change of 0.70 eV, against a bar of 0.35 and 1.42 for predicting no change", "least_change_taken_as_resolved": "0.95 eV"}}}, "known_limit": "Where our DFT code holds a lanthanide's 4f shell in the core, it uses pslibrary's PAW files with an added f projector. That projector was set by agreement with VASP, so a repeat in VASP isn't wholly independent. Our DFT code often warns that a k-mesh, which is shifted off Γ, lacks the crystal's symmetry. For 107 bulk crystals with that warning, the HSE06 gaps were within 0.1 eV of VASP's. Its effect on the slabs is untested.", "warnings": ["The 4f electrons of Lu are held in the core, as for a trivalent atom, by pslibrary's PAW files with an added f projector that was set by agreement with VASP.", "Nothing tests how far the two crystals would react in time, or whether this interface could be grown. Other faces, endings or oxygen contents can give very different values."], "substrate": {"formula": "BeS", "space_group": "F-43m", "lattice_lengths_A": [4.865, 4.865, 4.865], "face": "(110)", "cells_in_the_ending": 1, "outer_planes_before_relaxing": "BeS, BeS at 1.7 Å", "on_the_relaxed_bare_face": "each element's outermost atom lies at a depth of 0.0 Å for S and 0.5 Å for Be", "hse06_gap_eV": 4.08, "r2scan_rvv10_gap_without_spin_orbit_coupling_eV": 3.53, "spin_orbit_coupling_included": false, "bare_ionisation_energy_eV": 7.17, "bare_electron_affinity_eV": 3.09}, "film": {"formula": "RbLuS2", "space_group": "R-3m", "lattice_lengths_A": [3.949, 3.949, 22.801], "face": "(10-14)", "cells_in_the_ending": 1, "outer_planes_before_relaxing": "RbLuS, S at 0.5 Å, RbLuS at 3.1 Å", "on_the_relaxed_bare_face": "each element's outermost atom lies at a depth of 0.0 Å for Rb, 0.1 Å for S and 0.6 Å for Lu", "note": "The lattice lengths are the unstrained crystal's, and the bare levels the strained film's.", "hse06_gap_eV": 3.23, "r2scan_rvv10_gap_without_spin_orbit_coupling_eV": 2.69, "spin_orbit_coupling_included": true, "bare_ionisation_energy_eV": 4.94, "bare_electron_affinity_eV": 1.7}, "fit": "3 cells of RbLuS₂(10-14) on 6 of BeS(110), with [3-2-1-1] along [001], in 100.4 Å² and 216 atoms; the film is strained by +0.3% and −4.6% in the plane and +1.0% along its normal", "values": {"valence_offset_eV": 1.05, "conduction_offset_eV": 0.21, "work_of_separation_J_per_m2": 0.46, "shortest_distance_across_A": 2.13, "interface_dipole_eV": -1.18, "alignment": "staggered (type II), with the lower conduction edge in BeS and the higher valence edge in RbLuS₂"}, "standard_errors": {}, "definitions": {"valence_offset_eV": "The film's valence edge less the substrate's.", "conduction_offset_eV": "The film's conduction edge less the substrate's.", "work_of_separation_J_per_m2": "The energy to part the interface into two relaxed slabs, with the film still strained.", "shortest_distance_across_A": "The shortest distance between an atom of the substrate and one of the film.", "interface_dipole_eV": "How far joining raises the film's levels against the substrate's, from where a common vacuum level puts them."}, "search": ["the learned potential PET-MAD, with D3's dispersion, relaxed 32 placings, and has a work of separation of 0.52 J/m² for this one", "BeS ends, before relaxing and in one cell of its face, in BeS, BeS at 1.7 Å", "RbLuS₂ ends, before relaxing and in one cell of its face, in RbLuS, S at 0.5 Å, RbLuS at 3.1 Å"], "other_endings": [], "bonding": "shortest distance across 2.13 Å (S–Be, the film's atom first); contacts within 1.17 times their covalent radii and 0.7 Å of both atoms' shortest: S–Be 2.0 per nm² at 2.13–2.15 Å, Lu–S 2.0 per nm² at 2.82–3.16 Å, Rb–S 6.0 per nm² at 3.19–3.51 Å, Rb–Be 3.0 per nm² at 3.34–3.60 Å", "structure": {"cell_A": [[0.0, 9.729, 0.0], [-10.32, -4.865, 0.0], [0.0, 0.0, 51.84]], "symbols": "Be S Be S Be S Be S Be S Be S Be S Be S Be S Be S Be S Be S Be S Be S Be S Be S Be S Be S Be S Be S Be S Be S Be S Be S Be S Be S Be S Be S Be S Be S Be S Be S Be S Be S Be S Be S Be S Be S Be S Be S Be S Be S Be S Be S Be S Be S Be S Be S Be S Be S Be S Be S Be S Be S Be S Be S Be S Be S Be S Be S Be S Be S Be S Be S Be S Be S S Rb Lu S S Rb Lu S S Rb Lu S S Rb Lu S S Rb Lu S S Rb Lu S S Rb Lu S S Rb Lu S S Rb Lu S S Rb Lu S S Rb Lu S S Rb Lu S S Rb Lu S S Rb Lu S S Rb Lu S S Rb Lu S S Rb Lu S S Rb Lu S S Rb Lu S S Rb Lu S S Rb Lu S", "substrate_atoms": 132, "positions_from_the_learned_potential_A": [[-6.88, -0.34, 7.29], [-5.16, 3.59, 6.8], [-5.16, 2.43, 8.55], [-6.88, 1.22, 8.61], [-6.88, -0.0, 10.34], [-5.16, 3.64, 10.31], [-5.16, 2.43, 12.03], [-6.88, 1.22, 12.03], [-6.88, 0.0, 13.75], [-5.16, 3.65, 13.75], [-5.16, 2.43, 15.47], [-6.88, 1.22, 15.47], [-6.88, 0.0, 17.19], [-5.16, 3.65, 17.19], [-5.16, 2.43, 18.91], [-6.88, 1.22, 18.91], [-6.88, -0.02, 20.57], [-5.15, 3.65, 20.61], [-5.1, 2.4, 22.31], [-6.87, 1.23, 22.27], [-6.9, -0.27, 23.61], [-5.11, 3.62, 24.02], [-6.88, 4.53, 7.29], [-5.16, -1.27, 6.8], [-5.16, -2.43, 8.55], [-6.88, 6.08, 8.61], [-6.88, 4.86, 10.34], [-5.16, -1.22, 10.31], [-5.16, -2.43, 12.03], [-6.88, 6.08, 12.03], [-6.88, 4.86, 13.75], [-5.16, -1.22, 13.75], [-5.16, -2.43, 15.47], [-6.88, 6.08, 15.47], [-6.88, 4.86, 17.19], [-5.16, -1.22, 17.19], [-5.16, -2.43, 18.91], [-6.88, 6.08, 18.91], [-6.88, 4.87, 20.59], [-5.16, -1.21, 20.63], [-5.18, -2.36, 22.39], [-6.9, 6.1, 22.36], [-6.87, 4.41, 23.51], [-5.2, -1.16, 24.13], [-3.44, -0.34, 7.29], [-1.72, 3.59, 6.8], [-1.72, 2.43, 8.55], [-3.44, 1.22, 8.61], [-3.44, -0.0, 10.34], [-1.72, 3.64, 10.31], [-1.72, 2.43, 12.03], [-3.44, 1.22, 12.03], [-3.44, -0.0, 13.75], [-1.72, 3.65, 13.75], [-1.72, 2.43, 15.47], [-3.44, 1.22, 15.47], [-3.44, 0.0, 17.19], [-1.72, 3.65, 17.19], [-1.72, 2.43, 18.91], [-3.44, 1.22, 18.91], [-3.43, 0.01, 20.64], [-1.72, 3.62, 20.65], [-1.69, 2.37, 22.39], [-3.41, 1.2, 22.39], [-3.4, 0.05, 24.18], [-1.73, 3.71, 24.04], [-3.44, 4.53, 7.29], [-1.72, 8.45, 6.8], [-1.72, 7.3, 8.55], [-3.44, 6.08, 8.61], [-3.44, 4.86, 10.34], [-1.72, 8.51, 10.31], [-1.72, 7.3, 12.03], [-3.44, 6.08, 12.03], [-3.44, 4.86, 13.75], [-1.72, 8.51, 13.75], [-1.72, 7.3, 15.47], [-3.44, 6.08, 15.47], [-3.44, 4.86, 17.19], [-1.72, 8.51, 17.19], [-1.72, 7.3, 18.91], [-3.44, 6.08, 18.91], [-3.43, 4.87, 20.58], [-1.71, 8.54, 20.64], [-1.73, 7.35, 22.36], [-3.46, 6.17, 22.29], [-3.45, 4.56, 23.44], [-1.77, 8.43, 24.15], [-0.0, 9.39, 7.29], [-8.6, -1.27, 6.8], [-8.6, -2.43, 8.55], [-10.32, -3.64, 8.61], [-10.32, 4.86, 10.34], [-8.6, -1.22, 10.31], [-8.6, -2.43, 12.03], [0.0, 1.22, 12.03], [-10.32, 4.86, 13.75], [-8.6, -1.22, 13.75], [-8.6, -2.43, 15.47], [-10.32, -3.65, 15.47], [-10.32, -4.86, 17.19], [-8.6, -1.22, 17.19], [-8.6, -2.43, 18.91], [-10.32, -3.65, 18.91], [-0.0, 0.03, 20.68], [-8.61, -1.24, 20.63], [-8.67, -2.47, 22.36], [-10.31, -3.73, 22.53], [-10.25, 4.56, 24.38], [-8.65, -1.2, 24.06], [-0.0, 4.53, 7.29], [-8.6, 3.59, 6.8], [-8.6, 2.43, 8.55], [-10.32, 1.22, 8.61], [-10.32, -0.0, 10.34], [-8.6, 3.64, 10.31], [-8.6, 2.43, 12.03], [0.0, 6.08, 12.03], [-10.32, -0.0, 13.75], [-8.6, 3.65, 13.75], [-8.6, 2.43, 15.47], [-10.32, 1.22, 15.47], [-10.32, -0.0, 17.19], [-8.6, 3.65, 17.19], [-8.6, 2.43, 18.91], [-10.32, 1.22, 18.91], [-0.01, 4.85, 20.57], [-8.6, 3.67, 20.62], [-8.59, 2.41, 22.29], [-0.01, 6.14, 22.26], [-0.02, 4.62, 23.54], [-8.52, 3.41, 24.1], [-5.24, 6.36, 44.94], [-4.51, 3.09, 45.04], [-6.25, -1.02, 44.44], [-3.76, -0.1, 44.46], [-6.23, -0.96, 41.85], [-5.48, 5.55, 41.78], [-3.74, -0.05, 41.75], [-1.27, 0.8, 41.53], [-3.77, -0.14, 39.03], [-6.46, -1.71, 38.78], [-4.74, 2.34, 38.78], [-2.26, 3.2, 38.53], [-4.81, 2.28, 36.07], [-4.06, -0.91, 35.82], [-2.33, 3.14, 35.82], [-3.3, 5.62, 35.57], [-2.41, 3.08, 33.11], [-5.09, 1.51, 32.86], [-6.81, -2.55, 32.86], [-4.34, -1.69, 32.61], [-6.87, -2.63, 30.17], [-2.66, 2.31, 29.71], [-4.38, -1.82, 29.92], [-1.9, -0.88, 29.62], [-4.47, -1.96, 27.34], [-3.62, 4.69, 26.76], [-2.02, 8.59, 26.92], [-3.15, 1.13, 26.01], [-8.68, -1.75, 44.94], [-7.95, 4.72, 45.04], [-9.69, 0.61, 44.44], [-7.2, 1.52, 44.46], [-9.67, 0.66, 41.85], [-8.92, -2.56, 41.78], [-7.18, 1.58, 41.75], [-4.71, 2.42, 41.53], [-7.21, 1.48, 39.03], [-9.9, -0.09, 38.78], [-8.18, 3.96, 38.78], [-5.7, 4.82, 38.53], [-8.25, 3.9, 36.07], [-7.5, 0.71, 35.82], [-5.77, 4.76, 35.82], [-6.74, -2.49, 35.57], [-5.85, 4.7, 33.11], [-8.53, 3.13, 32.86], [-10.25, -0.93, 32.86], [-7.78, -0.07, 32.61], [-10.31, -1.02, 30.14], [-6.11, 3.96, 30.0], [-7.83, -0.16, 29.91], [-5.31, 0.7, 29.74], [-7.89, -0.16, 27.23], [-7.05, -3.29, 26.1], [-5.43, 0.58, 27.14], [-6.29, 3.05, 27.05], [-1.8, 4.74, 44.94], [-1.07, 1.47, 45.04], [-2.81, 7.09, 44.44], [-0.32, 8.0, 44.46], [-2.79, 7.15, 41.85], [-2.04, 3.93, 41.78], [-0.3, 8.06, 41.75], [-8.15, 4.04, 41.53], [-0.33, 7.97, 39.03], [-3.02, 6.39, 38.78], [-1.3, 0.72, 38.78], [-9.14, -3.29, 38.53], [-1.37, 0.66, 36.07], [-0.62, 7.19, 35.82], [-9.21, -3.35, 35.82], [-10.18, -0.87, 35.57], [-9.29, -3.41, 33.11], [-1.65, -0.12, 32.86], [-3.37, 5.56, 32.86], [-0.9, 6.42, 32.61], [-3.39, 5.44, 30.16], [-9.5, -4.16, 29.72], [-0.94, 6.34, 29.87], [-8.79, 2.38, 29.71], [-0.89, 6.25, 27.19], [-0.26, 3.09, 26.77], [-8.73, 2.37, 27.04], [-9.95, 4.85, 26.51]], "relaxed_positions_A": [[-6.88, -0.34, 7.29], [-5.16, 3.59, 6.8], [-5.16, 2.43, 8.55], [-6.88, 1.22, 8.61], [-6.88, -0.0, 10.34], [-5.16, 3.64, 10.31], [-5.16, 2.43, 12.03], [-6.88, 1.22, 12.03], [-6.88, 0.0, 13.75], [-5.16, 3.65, 13.75], [-5.16, 2.43, 15.47], [-6.88, 1.22, 15.47], [-6.88, 0.0, 17.19], [-5.16, 3.65, 17.19], [-5.16, 2.43, 18.91], [-6.88, 1.22, 18.91], [-6.88, -0.03, 20.59], [-5.15, 3.64, 20.61], [-5.1, 2.4, 22.33], [-6.87, 1.22, 22.28], [-6.91, -0.28, 23.65], [-5.11, 3.62, 24.03], [-6.88, 4.53, 7.29], [-5.16, -1.27, 6.8], [-5.16, -2.43, 8.55], [-6.88, 6.08, 8.61], [-6.88, 4.86, 10.34], [-5.16, -1.22, 10.31], [-5.16, -2.43, 12.03], [-6.88, 6.08, 12.03], [-6.88, 4.86, 13.75], [-5.16, -1.22, 13.75], [-5.16, -2.43, 15.47], [-6.88, 6.08, 15.47], [-6.88, 4.86, 17.19], [-5.16, -1.22, 17.19], [-5.16, -2.43, 18.91], [-6.88, 6.08, 18.91], [-6.88, 4.86, 20.6], [-5.16, -1.22, 20.63], [-5.19, -2.37, 22.41], [-6.9, 6.08, 22.37], [-6.87, 4.43, 23.56], [-5.21, -1.18, 24.14], [-3.44, -0.34, 7.29], [-1.72, 3.59, 6.8], [-1.72, 2.43, 8.55], [-3.44, 1.22, 8.61], [-3.44, -0.0, 10.34], [-1.72, 3.64, 10.31], [-1.72, 2.43, 12.03], [-3.44, 1.22, 12.03], [-3.44, 0.0, 13.75], [-1.72, 3.65, 13.75], [-1.72, 2.43, 15.47], [-3.44, 1.22, 15.47], [-3.44, 0.0, 17.19], [-1.72, 3.65, 17.19], [-1.72, 2.43, 18.91], [-3.44, 1.22, 18.91], [-3.43, 0.01, 20.66], [-1.72, 3.62, 20.64], [-1.69, 2.37, 22.41], [-3.41, 1.19, 22.4], [-3.41, 0.04, 24.23], [-1.73, 3.71, 24.06], [-3.44, 4.53, 7.29], [-1.72, 8.45, 6.8], [-1.72, 7.3, 8.55], [-3.44, 6.08, 8.61], [-3.44, 4.86, 10.34], [-1.72, 8.51, 10.31], [-1.72, 7.3, 12.03], [-3.44, 6.08, 12.03], [-3.44, 4.86, 13.75], [-1.72, 8.51, 13.75], [-1.72, 7.3, 15.47], [-3.44, 6.08, 15.47], [-3.44, 4.86, 17.19], [-1.72, 8.51, 17.19], [-1.72, 7.3, 18.91], [-3.44, 6.08, 18.91], [-3.43, 4.86, 20.59], [-1.72, 8.53, 20.64], [-1.73, 7.34, 22.39], [-3.46, 6.16, 22.29], [-3.44, 4.56, 23.47], [-1.77, 8.41, 24.18], [-0.0, 9.39, 7.29], [-8.6, -1.27, 6.8], [-8.6, -2.43, 8.55], [-10.32, -3.64, 8.61], [-10.32, 4.86, 10.34], [-8.6, -1.22, 10.31], [-8.6, -2.43, 12.03], [0.0, 1.22, 12.03], [-10.32, 4.86, 13.75], [-8.6, -1.22, 13.75], [-8.6, -2.43, 15.47], [-10.32, -3.65, 15.47], [-10.32, -4.86, 17.19], [-8.6, -1.22, 17.19], [-8.6, -2.43, 18.91], [-10.32, -3.65, 18.91], [-0.01, 0.02, 20.7], [-8.61, -1.25, 20.63], [-8.68, -2.48, 22.38], [-10.32, -3.74, 22.52], [-10.25, 4.53, 24.43], [-8.65, -1.22, 24.07], [-0.0, 4.53, 7.29], [-8.6, 3.59, 6.8], [-8.6, 2.43, 8.55], [-10.32, 1.22, 8.61], [-10.32, -0.0, 10.34], [-8.6, 3.64, 10.31], [-8.6, 2.43, 12.03], [0.0, 6.08, 12.03], [-10.32, 0.0, 13.75], [-8.6, 3.65, 13.75], [-8.6, 2.43, 15.47], [-10.32, 1.22, 15.47], [-10.32, 0.0, 17.19], [-8.6, 3.65, 17.19], [-8.6, 2.43, 18.91], [-10.32, 1.22, 18.91], [-0.01, 4.84, 20.58], [-8.6, 3.66, 20.62], [-8.59, 2.41, 22.31], [-0.01, 6.12, 22.27], [-0.02, 4.63, 23.58], [-8.51, 3.41, 24.12], [-5.23, 6.35, 44.97], [-4.51, 3.09, 45.07], [-6.25, -1.02, 44.47], [-3.75, -0.11, 44.49], [-6.23, -0.96, 41.89], [-5.47, 5.55, 41.81], [-3.73, -0.05, 41.78], [-1.26, 0.79, 41.56], [-3.77, -0.14, 39.07], [-6.45, -1.72, 38.81], [-4.73, 2.33, 38.81], [-2.26, 3.19, 38.56], [-4.8, 2.28, 36.11], [-4.05, -0.92, 35.85], [-2.33, 3.13, 35.85], [-3.29, 5.61, 35.6], [-2.4, 3.07, 33.15], [-5.09, 1.5, 32.89], [-6.81, -2.55, 32.89], [-4.33, -1.7, 32.64], [-6.86, -2.61, 30.19], [-2.65, 2.32, 29.83], [-4.37, -1.82, 29.97], [-1.89, -0.88, 29.64], [-4.45, -1.92, 27.38], [-3.62, 4.71, 26.79], [-2.01, 8.61, 26.98], [-3.15, 1.13, 26.04], [-8.67, -1.75, 44.97], [-7.95, 4.71, 45.07], [-9.69, 0.6, 44.47], [-7.19, 1.51, 44.49], [-9.67, 0.66, 41.89], [-8.91, -2.56, 41.81], [-7.17, 1.57, 41.78], [-4.7, 2.41, 41.56], [-7.21, 1.48, 39.07], [-9.89, -0.1, 38.81], [-8.17, 3.96, 38.81], [-5.7, 4.81, 38.56], [-8.24, 3.9, 36.11], [-7.49, 0.7, 35.85], [-5.77, 4.75, 35.85], [-6.73, -2.5, 35.6], [-5.84, 4.7, 33.15], [-8.53, 3.12, 32.89], [-10.25, -0.93, 32.89], [-7.77, -0.08, 32.64], [-10.29, -1.01, 30.17], [-6.11, 3.96, 30.03], [-7.83, -0.16, 29.96], [-5.31, 0.69, 29.79], [-7.88, -0.14, 27.25], [-7.06, -3.27, 26.28], [-5.42, 0.61, 27.21], [-6.29, 3.07, 27.08], [-1.79, 4.73, 44.97], [-1.07, 1.47, 45.07], [-2.81, 7.09, 44.47], [-0.31, 8.0, 44.49], [-2.79, 7.15, 41.89], [-2.03, 3.93, 41.81], [-0.29, 8.06, 41.78], [-8.14, 4.03, 41.56], [-0.33, 7.96, 39.07], [-3.01, 6.39, 38.81], [-1.29, 0.71, 38.81], [-9.13, -3.29, 38.56], [-1.36, 0.65, 36.11], [-0.61, 7.19, 35.85], [-9.21, -3.35, 35.85], [-10.17, -0.87, 35.6], [-9.28, -3.41, 33.15], [-1.65, -0.12, 32.89], [-3.37, 5.55, 32.89], [-0.89, 6.41, 32.64], [-3.38, 5.45, 30.19], [-9.5, -4.16, 29.8], [-0.93, 6.34, 29.92], [-8.79, 2.37, 29.74], [-0.88, 6.27, 27.21], [-0.27, 3.11, 26.84], [-8.72, 2.37, 27.1], [-9.94, 4.85, 26.54]], "largest_force_eV_per_A": 0.073}, "run_times": ["structure search with the learned potential PET-MAD and D3 (216 atoms): 596 s on 16 vCPUs (AMD EPYC).", "r²SCAN+rVV10 potentials and edges of a bulk crystal in our DFT code (2 atoms): 4 s on 16 vCPUs (AMD EPYC).", "HSE06 band edges of a bulk crystal in our DFT code (2 atoms): 6 s on 16 vCPUs (AMD EPYC).", "r²SCAN+rVV10 potentials and edges of a bulk crystal in our DFT code (4 atoms): 9 s on 16 vCPUs (AMD EPYC).", "HSE06 band edges of a bulk crystal in our DFT code (4 atoms): 22 s on 16 vCPUs (AMD EPYC).", "r²SCAN+rVV10 relaxation of a slab in our DFT code, 2 runs (84 to 216 atoms): 245 to 1,757 s each on 16 vCPUs (Intel Xeon).", "r²SCAN+rVV10 single point of a slab in our DFT code, 2 runs (84 to 216 atoms): 267 to 1,490 s each on 16 vCPUs (Intel Xeon).", "r²SCAN+rVV10 relaxation of a slab in our DFT code (132 atoms): 68 s on 16 vCPUs (Intel Xeon).", "r²SCAN+rVV10 single point of a slab in our DFT code (132 atoms): 46 s on 16 vCPUs (Intel Xeon)."]}